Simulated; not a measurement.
{"series": "Diffusion of Ru along interfaces of Ir (fcc)", "what_changes": "the liner or cap", "about": "These values are gathered from the members' own records, and the series may have further members that aren't given here. A pair of members is compared in the methods that have both. The methods disagree on it if two put it in opposite orders, each by more than any stated margin, and it's otherwise too close to tell if one is within that margin. Signs are counted likewise. A percentage is null where the mean size is within the margin. Agreement between methods doesn't show that they're right.", "quantities": [{"quantity": "activation energy in the easiest direction, in eV", "methods_and_checks": ["r²SCAN forms and saddles in the DFT code, from a learned potential's search, with the other methods as single points on those structures, scaled to their own lattices. They're at 0 K, with one defect in a small periodic cell. Each activation energy counts from the lowest state in its own cell, so an interface that binds the mover can have a higher one than the crystal and still carry more. H, B, C, N and O were made to travel only as interstitials. Guests weren't tried inside the liner or cap. This sort missed its lab check, of activation energies along wires' interfaces. Differences between liners or caps were off by 0.39 eV, or 128% of their measured size. Real liners and caps are often amorphous, and ours are crystals."], "members": [{"member": "coincidence interface of Ir(111) with N-terminated TiN(111)", "r²SCAN": 2.22, "PBEsol": 2.45, "RPBE": 2.16}, {"member": "coincidence interface of Ir(111) with O-terminated α-quartz SiO2(0001)", "note": "For Ru as an interstitial, or on a site beside an interstitial Ir atom, at the interface: at its highest point in either direction the two sides have sheared by 0.4 Å, which one defect couldn't do to a wide interface, so that barrier may depend on the cell's width. For Ru as an interstitial, or on a site beside an interstitial Ir atom, at the interface: the final single point at its highest point along [-101] is magnetic, which lowers it by 0.11 eV in r²SCAN, and it wasn't relaxed in that state.", "r²SCAN": 2.62, "PBEsol": 2.98, "RPBE": 2.75}, {"member": "coincidence interface of Ir(111) with Si-terminated 3C-SiC(111)", "r²SCAN": 4.19, "PBEsol": 4.45, "RPBE": 3.94}, {"member": "coincidence interface of Ir(111) with Ta-terminated WC-type TaN(0001)", "note": "For Ru in place of Ir, with one Ir vacancy, at the interface: the host can rebuild around it into a structure that is 1.39 eV lower in r²SCAN, at the relaxations' settings. That was set aside, so its forms here are only metastable, and a route through rebuilt ones might have a lower top.", "r²SCAN": 3.51, "PBEsol": 3.86, "RPBE": 3.29}, {"member": "coincidence interface of Ir(111) with Ti-terminated TiN(111)", "note": "For Ru in place of Ir, with one Ir vacancy, at the interface: the host can rebuild around it into a structure that is 0.96 eV lower in r²SCAN, at the relaxations' settings. That was set aside, so its forms here are only metastable, and a route through rebuilt ones might have a lower top.", "r²SCAN": 4.07, "PBEsol": 4.4, "RPBE": 3.79}, {"member": "coincidence interface of Ir(111) with β-Si3N4(0001)", "r²SCAN": 3.77, "PBEsol": 4.1, "RPBE": 3.41}], "agreement": {"margin": 0.05, "all methods": {"on_each_member's_sign": {"agree": 6, "disagree": 0}, "on_each_pair's_order": {"agree": 14, "disagree": 0, "too_close_to_tell": 1}}, "PBEsol against r²SCAN": {"on_each_member's_sign": {"agree": 6, "disagree": 0}, "on_each_pair's_order": {"agree": 14, "disagree": 0, "too_close_to_tell": 1}, "mean_difference": 0.31, "mean_absolute_difference_as_percent_of_the_mean_size": 9.1, "mean_absolute_difference_in_changes_between_members_as_percent_of_their_mean_size": 6.4}, "RPBE against r²SCAN": {"on_each_member's_sign": {"agree": 6, "disagree": 0}, "on_each_pair's_order": {"agree": 15, "disagree": 0}, "mean_difference": -0.173, "mean_absolute_difference_as_percent_of_the_mean_size": 6.4, "mean_absolute_difference_in_changes_between_members_as_percent_of_their_mean_size": 21.7}}}, {"quantity": "segregation energy of the lowest state, in eV (negative where it's bound)"}, {"quantity": "activation energy in the easiest direction less the perfect crystal's, in eV"}, {"quantity": "activation energy of that mover's dilute flux in the easiest direction less the perfect crystal's, in eV (with the segregation energy counted)"}]}